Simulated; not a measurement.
{"formula": "Sr2Ir12Si7", "space_group": "P-3", "property": "Bader charges", "method": {"name": "r²SCAN, with Bader's analysis of the density", "program": "our DFT code", "known_error": "In our tests on over 100 crystals, our DFT code's and VASP's mean charges of an element differed by 0.01 e in the median, and by about 0.3 e at most, in perchlorates, where our DFT code's match a calculation with all the electrons."}, "notes": ["Sites are numbered by element in the order of the structure's list, and are given only where an element's atoms differ by 0.05 e or more.", "A Bader charge is not an oxidation state: in a salt it's usually smaller, and in an alloy it also counts how the atoms share the space.", "Our own script averages the atoms' charges, and gives any maximum of the density on a bond between two like atoms of a non-metal or metalloid to those atoms.", "Electrons between the atoms, as in an electride, count as an atom's unless the density has a maximum there.", "The values leave out spin–orbit coupling."], "caution": "The crystal's structure or ground state is in some doubt; see the notes after the results.", "values": {"mean_charges_e": {"Sr": 1.36, "Ir": -0.98, "Si": 1.29}, "charges_of_unlike_sites_e": {"Ir1": -1.02, "Ir2": -0.94, "Si1": 1.67, "Si2": 1.23}, "mean_basin_volumes_Å3": {"Sr": 15.3, "Ir": 19.1, "Si": 9.0}}, "structure": {"cell": {"a": 9.754, "c": 3.907}, "sites": [["Sr", "2d", "1/3", "2/3", 0.2489], ["Ir", "6g", 0.0564, 0.4381, 0.7487], ["Ir", "6g", 0.1144, 0.2571, 0.2468], ["Si", "1a", 0, 0, 0], ["Si", "6g", 0.1111, 0.7095, 0.7491]], "relaxed_in": "r²SCAN", "starting_structure": "a guess, made by putting other elements into another crystal's structure, and relaxing or resizing it with learned potentials"}, "ground_state": {"method": "r²SCAN", "program": "our DFT code", "energy_above_hull_meV_per_atom": 0, "magnetic_order": "none"}, "notes_on_the_results": {"notes": ["The remaining notes are on the crystal's structure and ground state.", "Learned potentials relaxed some other structures of this formula and put them higher, and DFT didn't calculate them, so one may still be lower."]}, "run_times": {"this_property": ["Our DFT code, r²SCAN single point with Bader charges (21 atoms, 325 k-points): 65 s on 16 vCPUs (Intel Xeon)."]}}